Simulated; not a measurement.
{"series": "Competing phases: rock-salt MO with 8 Sr for M in 16 formula units, with its cations in a quasi-random order, stress-free", "what_changes": "M", "about": "These values are gathered from the members' own records, and the series may have further members that aren't given here. A pair of members is compared in the methods that have both. The methods disagree on it if two put it in opposite orders, each by more than any stated margin, and it's otherwise too close to tell if one is within that margin. Signs are counted likewise. A percentage is null where the mean size is within the margin. Agreement between methods doesn't show that they're right.", "quantities": [{"quantity": "its energy over the compounds into which it could split, in meV per formula unit", "methods_and_checks": ["DFT in VASP at 0 K, in small ordered cells, from structures that the learned potential PET-MAD proposed. Each functional has its own relaxations, but for HSE06, which is on the r²SCAN+rVV10 structures. For such cells it has no check against measurements. A doped cell is one arrangement in one shape of cell, either of which can decide the sign of a change."], "members": [{"member": "Ca", "note": "As the cell repeats, its added Sr atoms form an endless network of sites under 4 Å apart.", "r²SCAN+rVV10": 71.8, "PBEsol": 66.8, "LDA": 73.5, "HSE06": 68.0}, {"member": "Mg", "note": "As the cell repeats, its added Sr atoms form an endless network of sites under 4 Å apart.", "r²SCAN+rVV10": 428.5, "PBEsol": 373.2, "LDA": 399.1, "HSE06": 395.5}], "agreement": {"margin": 1.5, "all methods": {"on_each_member's_sign": {"agree": 2, "disagree": 0}, "on_each_pair's_order": {"agree": 1, "disagree": 0}}, "PBEsol against r²SCAN+rVV10": {"on_each_member's_sign": {"agree": 2, "disagree": 0}, "on_each_pair's_order": {"agree": 1, "disagree": 0}, "mean_difference": -30.2, "mean_absolute_difference_as_percent_of_the_mean_size": 12.1, "mean_absolute_difference_in_changes_between_members_as_percent_of_their_mean_size": 14.1}, "LDA against r²SCAN+rVV10": {"on_each_member's_sign": {"agree": 2, "disagree": 0}, "on_each_pair's_order": {"agree": 1, "disagree": 0}, "mean_difference": -13.8, "mean_absolute_difference_as_percent_of_the_mean_size": 6.2, "mean_absolute_difference_in_changes_between_members_as_percent_of_their_mean_size": 8.7}, "HSE06 against r²SCAN+rVV10": {"on_each_member's_sign": {"agree": 2, "disagree": 0}, "on_each_pair's_order": {"agree": 1, "disagree": 0}, "mean_difference": -18.4, "mean_absolute_difference_as_percent_of_the_mean_size": 7.4, "mean_absolute_difference_in_changes_between_members_as_percent_of_their_mean_size": 8.2}}}]}